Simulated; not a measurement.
{"property": "segregation of a dopant, solute or vacancy to a planar fault", "host": "CdSe", "host_structure": "wurtzite", "fault": "I2 stacking fault on (0 0 0 1)", "guest": "Sc on a site of Cd, at a charge of +1", "series": ["Guests on sites of Cd at the I2 stacking fault on (0 0 0 1) in wurtzite CdSe"], "definition": "A segregation energy is that of the cell with the guest at a site, less that with it at the reference, 13.7 Å from the fault's middle. A negative one means that the fault binds the guest. The cell has a uniform background of opposite charge, and no free carriers. The record is for this charge alone, which needn't be the stable one. The fault is polar: in r²SCAN an electron's potential energy steps by −0.051 eV across it, as the height rises towards the cation face. So a positive guest lies 0.051 eV higher anywhere above the fault, until free carriers screen the step. Its energies are shifted to count from the crystal on the other side, with the repeated cell's own field taken out. Every method takes r²SCAN's step, so they agree more than they otherwise would. ", "method": "r²SCAN in VASP 6.6.1, with plane waves and PAW, in a fixed periodic cell of 192 sites, in which the faults lie 28 Å apart and the guest 15.1 Å from its images. The learned potential PET-MAD, which knows no charge, relaxed 20 starts, with the guest or its neighbours pushed off each site. r²SCAN relaxed every atom, from each ideal site, shaken and without symmetry. It took the PAW files Se, Cd and Sc_sv, and our own optimiser moved the atoms. Any Bader charges are critic2's, on VASP's grid, and any moments are within the PAW spheres. The plane waves had a cutoff of 350 eV, with Gaussian smearing of 0.01 eV, and energies are taken to zero width. The k-mesh was 2×2×1, shifted off Γ. Each final structure was run with and without spin, unless it had closed shells and a gap of over 0.4 eV, and the lower state kept. HSE06 and PBEsol repeated the main sites as single points on r²SCAN's structures, at 350 and 350 eV. The structures were scaled by 0.992 for PBEsol, which brings the pure host to that functional's own volume. HSE06 began from r²SCAN's spin, at the one k-point (¼, ¼, ¼) and with a coarser grid for the orbitals, and its energies add r²SCAN's change from those to its own mesh and grid. There is no spin–orbit coupling, and no vibration or temperature. Neighbours are listed out to 3.24 Å, or to 1.22 times the nearest one's distance if that is more. The clean fault's and the perfect crystal's values are from smaller cells, with their own meshes and cutoffs. VASP's warning BRMIX is harmless where it comes from starting a charged cell with neutral atoms' densities.", "known_errors": "No segregation energy has been checked against a measurement. Wider or longer cells moved ten guests' energies by 0.003 eV (3%) on average, and at most by 0.019. A search with about three times the starts, and harder shakes, changed one of 32 cases drawn at random by over 0.01 eV: an interstitial H, by 0.08. None of those guests had a lone pair. Any checks and tests that are quoted were made in another program, our DFT code, on like cells. On 33 cases in semiconductors, the two programs' segregation energies differed on average by 0.005 eV (2%) in r²SCAN and 0.004 (2%) in HSE06, and at most by 0.04 of 1.5 eV.", "segregation_energy_on_the_site_nearest_the_fault's_middle_eV": {"r2SCAN": 0.053, "HSE06": 0.054, "PBEsol": 0.06}, "agreement": "The methods agree on the sign. They span 0.007, or 13% of their mean size.", "lowest_site_near_the_fault": {"height_ang": -3.11, "segregation_energy_eV": {"r2SCAN": 0.021, "HSE06": 0.016, "PBEsol": 0.026}}, "sites": [{"height_ang": 0.44, "segregation_energy_eV": {"r2SCAN": 0.053, "HSE06": 0.054, "PBEsol": 0.06}, "r2SCAN": {"without_the_guest": {"stacking": "cubic", "neighbours_ang": "4 Se at 2.660"}, "neighbours_ang": "4 Se at 2.591", "move_off_the_site_ang": 0.01, "bader_charge_e": 1.8, "gap_on_a_mesh_that_misses_the_band_edges_eV": 1.66}}, {"height_ang": -3.11, "segregation_energy_eV": {"r2SCAN": 0.021, "HSE06": 0.016, "PBEsol": 0.026}, "r2SCAN": {"without_the_guest": {"stacking": "cubic", "neighbours_ang": "3 Se at 2.658, 1 Se at 2.663"}, "neighbours_ang": "4 Se at 2.593", "move_off_the_site_ang": 0.03, "bader_charge_e": 1.8, "gap_on_a_mesh_that_misses_the_band_edges_eV": 1.68}}, {"height_ang": 3.98, "segregation_energy_eV": {"r2SCAN": 0.06}, "r2SCAN": {"without_the_guest": {"stacking": "hexagonal", "neighbours_ang": "4 Se at 2.662"}, "neighbours_ang": "1 Se at 2.587, 3 Se at 2.595", "move_off_the_site_ang": 0.01, "bader_charge_e": 1.8, "gap_on_a_mesh_that_misses_the_band_edges_eV": 1.66}}, {"height_ang": 11.07, "segregation_energy_eV": {"r2SCAN": 0.051}, "r2SCAN": {"without_the_guest": {"stacking": "hexagonal", "neighbours_ang": "4 Se at 2.661"}, "neighbours_ang": "4 Se at 2.595", "move_off_the_site_ang": 0.02, "bader_charge_e": 1.8, "gap_on_a_mesh_that_misses_the_band_edges_eV": 1.69}}, {"height_ang": -13.74, "role": "the reference", "stands_at_eV": 0.0, "r2SCAN": {"without_the_guest": {"stacking": "hexagonal", "neighbours_ang": "4 Se at 2.661"}, "neighbours_ang": "4 Se at 2.594", "move_off_the_site_ang": 0.02, "bader_charge_e": 1.8, "gap_on_a_mesh_that_misses_the_band_edges_eV": 1.72}}], "clean_fault_r2SCAN": {"energy_mJ_per_m2": 1.7, "expansion_along_the_normal_ang": 0.0, "volume_for_each_site_ang3": 29.0}, "perfect_crystal_r2SCAN": {"space_group": "P6_3mc (186)", "unstrained_cell_to_which_the_indices_refer": {"a_ang": 4.347, "b_ang": 4.347, "c_ang": 7.089, "alpha": 90.0, "beta": 90.0, "gamma": 120.0}, "bulk_modulus_at_fixed_shape_and_sites_GPa": 52, "unstrained_gap_on_its_own_denser_mesh_eV": 1.08}, "structures_r2SCAN": {"about": "The atoms are those nearest the guest, in Å from it, with z along the fault's normal.", "cell_ang": [[13.04, -7.529, 0.0], [0.0, 15.057, 0.0], [-2.173, -1.255, 28.355]], "at_a_height_of_0.44_ang": ["Sc 0.000 0.000 0.000", "Se 0.003 0.001 2.589", "Se -2.115 -1.224 -0.864", "Se 0.002 2.444 -0.864", "Se 2.118 -1.222 -0.863", "Cd -2.205 1.275 3.555", "Cd 0.003 -2.548 3.555", "Cd -4.373 0.022 0.008", "Cd -2.206 3.778 0.009", "Cd 2.209 3.777 0.010", "Cd 4.376 0.022 0.010", "Cd -2.167 -3.802 0.010", "Cd 2.170 -3.801 0.010", "Cd 2.209 1.275 3.557", "Cd -2.167 -1.252 -3.593", "Cd 0.000 2.501 -3.593", "Cd 2.166 -1.251 -3.592"], "at_the_reference": ["Sc 0.000 0.000 0.000", "Se -0.002 0.000 2.592", "Se 2.124 1.229 -0.839", "Se -0.001 -2.455 -0.839", "Se -2.126 1.228 -0.840", "Cd 0.000 -2.516 -3.565", "Cd 2.178 1.258 -3.567", "Cd -2.182 1.261 -3.570", "Cd 4.379 -0.020 0.034", "Cd -2.173 3.802 0.036", "Cd 2.209 -3.782 0.039", "Cd -4.380 -0.019 0.034", "Cd -2.210 -3.783 0.035", "Cd 2.170 3.807 0.037", "Cd 2.197 1.269 3.578", "Cd -0.002 -2.539 3.579", "Cd -2.201 1.273 3.577", "Se -0.002 0.001 -4.404"]}, "run_times": ["r²SCAN relaxation of the perfect crystal, in VASP (4 atoms): 225 s on 16 vCPUs (AMD EPYC).", "r²SCAN relaxation of a fault, with single points of it and of the perfect crystal, in VASP, 2 runs (16 to 28 atoms): 248 to 739 s each on 32 vCPUs (AMD EPYC).", "a search of a guest's sites and forms on the learned potential PET-MAD (192 atoms): 113 s on 16 vCPUs (AMD EPYC).", "r²SCAN runs of the wide cell without a guest, in VASP, 2 runs (192 atoms): 1,315 to 6,526 s each on 32 vCPUs (AMD EPYC, Intel Xeon).", "r²SCAN relaxation and single point of a guest at one site, in VASP, 5 runs (192 atoms): 2,694 to 4,204 s each on 32 vCPUs (AMD EPYC, Intel Xeon).", "HSE06 single points on r²SCAN's structures, in VASP, 3 runs (192 atoms): 8,725 to 11,686 s each on 32 vCPUs (AMD EPYC, Intel Xeon).", "PBEsol search for the perfect crystal's volume, in VASP (4 atoms): 29 s on 16 vCPUs (Intel Xeon).", "PBEsol single points on r²SCAN's structures, in VASP, 3 runs (192 atoms): 658 to 1,036 s each on 32 vCPUs (AMD EPYC)."]}